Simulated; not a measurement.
{"material": "ZnO with Mg on 66.7% of the cation sites, as a (0001) film at +3% biaxial strain", "wanted": "its permittivity, stiffness and piezoelectric constants", "series": ["ZnO with n Mg on cation sites, in a cell of 48 formula units, as a film at +3% strain: the number n changes", "ZnO with 32 Mg on cation sites, in a cell of 48 formula units, as a film: the strain changes"], "method": "Plane-wave PAW DFT, at 0 K, in a neutral periodic cell of 48 formula units, Mg32Zn16O48, with a smooth cutoff centred at 570 eV. Structures were searched with the learned potential PET-MAD, and relaxed on the forces of r²SCAN+rVV10. The cations are in one fixed quasi-random arrangement. The film is a bulk cell with no surfaces, whose plane is held at this strain from the same composition's stress-free wurtzite phase (positive is tensile). Its height is free.", "phases": {"wurtzite": {"not_found": "It flattened into the non-polar layered structure. It ended with a mean buckling of 0.0 Å, 24 columns flat, and its atoms 0.01 Å rms sideways from their sites."}}, "run_times": ["one phase's search with PET-MAD, and its r²SCAN+rVV10 relaxations (96 atoms): 117 s on 4 vCPUs (AMD EPYC).", "one phase's search with PET-MAD, and its r²SCAN+rVV10 relaxations (96 atoms): 112 s on 8 vCPUs (AMD EPYC).", "one phase's r²SCAN+rVV10 relaxations in the DFT code as a clamped film, with starts and steps from PET-MAD (96 atoms): 197 s on 8 vCPUs (AMD EPYC)."]}